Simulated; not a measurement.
{"formula": "LaCu2AlSi", "space_group": "P4/nmm", "property": "orbital make-up of the electronic states", "method": {"name": "r²SCAN, with Löwdin's projections of the states", "program": "our DFT code", "known_error": "In our tests on 61 crystals, our DFT code and VASP agreed within 0.05 eV on a centre and 1 point on a share nine times in ten, but another choice of orbitals often changes a share by 10 to 60% of itself, and typically moves a centre by 0.1 eV, or by 0.3 for an early metal's d and 0.7 for a metal's p."}, "notes": ["Our DFT code projects the states on free atoms' orbitals, made orthogonal by Löwdin's method, and our own script averages over energy, so counts and shares are approximate.", "A shell's centre is the mean energy of the middle 80% of its filled states, over all its element's atoms, and its marks are the means around their 10% and 90% points. Its count includes its share of the bonds, so a formally empty shell has one too.", "Energies are from the Fermi level, and states are counted down to −12 eV, or −17 for La 5d, Al 3p and Si 3p. A shell may have gaps between its marks, so its centre is a mean and needn't be a level. Weight in a distant band can pull a mark far out, and the centre too.", "Densities of states are of both spins, and are converged to about 5%, except beside narrow peaks and in dips. Those at the Fermi level are averaged over about 0.1 eV, so beside a steep edge they take in its tail.", "The rest of the states lies in shells that aren't named, such as most elements' outer s, or in no orbital, as between the atoms. Most metals' empty p shells aren't projected on, so their neighbours' counts and shares take in part of that weight.", "The d shell of La is wide enough to take in part of the neighbours' states, so its weight in the filled states and at the Fermi level can be too high.", "The f shell of La is empty in the free atom, so its count is mixed in from other states, and its weight in the filled states and at the Fermi level depends much on the projection."], "structure": {"origin_choice": 2, "cell": {"a": 4.17, "c": 10.226}, "sites": [["La", "2c", 0.25, 0.25, 0.2361], ["Cu", "2a", 0.75, 0.25, 0], ["Cu", "2c", 0.25, 0.25, 0.6398], ["Al", "2b", 0.75, 0.25, 0.5], ["Si", "2c", 0.25, 0.25, 0.875]], "relaxed_in": "r²SCAN", "starting_structure": "a guess, made by putting other elements into another crystal's structure, and relaxing or resizing it with learned potentials"}, "values": {"filled_shells": {"La 5d": {"electrons_per_atom": 2.4, "centre_eV": -2.39, "lower_mark_eV": -6.9, "upper_mark_eV": -0.3}, "La 4f": {"electrons_per_atom": 0.2, "centre_eV": -1.9, "lower_mark_eV": -4.8, "upper_mark_eV": -0.2}, "Cu 3d": {"electrons_per_atom": 9.7, "centre_eV": -3.44, "lower_mark_eV": -4.2, "upper_mark_eV": -2.5}, "Al 3p": {"electrons_per_atom": 2.4, "centre_eV": -2.76, "lower_mark_eV": -7.0, "upper_mark_eV": -0.4}, "Si 3p": {"electrons_per_atom": 3.2, "centre_eV": -2.78, "lower_mark_eV": -5.8, "upper_mark_eV": -0.6}}, "states_at_the_fermi_level_per_eV_per_atom": 0.41, "mean_states_per_eV_per_atom_in_ranges_from_the_fermi_level": {"−1.5 to 0 eV": 0.59, "−0.3 to 0 eV": 0.44, "0 to 0.3 eV": 0.35, "0 to 1.5 eV": 0.27}, "shares_at_the_fermi_level_percent": {"La 5d": 35, "Al 3p": 19, "Si 3p": 18, "Cu 3d": 12, "La 4f": 4, "the rest": 11}, "states_at_the_fermi_level_per_eV_per_atom_of_its_element": {"La 5d": 0.72, "La 4f": 0.075, "Cu 3d": 0.13, "Al 3p": 0.4, "Si 3p": 0.38}}, "ground_state": {"method": "r²SCAN", "program": "our DFT code", "energy_above_hull_meV_per_atom": 4, "magnetic_order": "none"}, "notes_on_the_results": {"notes": ["Within 1.5 eV of the Fermi level the density of states, per eV and atom and averaged over about 0.1 eV, is highest (0.85) at −0.70 eV. It stays above half of that from −2.08 to −0.08 eV, which reaches beyond those 1.5 eV. Within 1.5 eV of the Fermi level it is lowest (0.17) at +1.00 eV."]}, "run_times": {"this_property": ["Our DFT code, r²SCAN single point with density of states (10 atoms, 324 k-points, 1,792-point k-mesh for the density of states): 24 s on 16 vCPUs (AMD EPYC)."]}}